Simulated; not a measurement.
{"reaction": "Nb((CH3)3CN)(N(CH3)2)3 + BH3 → NbH((CH3)3CN)(N(CH3)2)2 + BH2N(CH3)2", "what": "Exchange of ligands in the gas: N(CH3)2 on Nb changes places with H on the B of BH3.", "abbreviations": {"(CH3)3CN": "tert-butylimido, bound by N"}, "about": "One reaction of two uncharged molecules in the gas. The first is a precursor for atomic layer or chemical vapour deposition, a fragment of one or the product of its earlier exchanges, and the other a co-reactant, etchant, by-product or radical that it may meet. Such reactions run where doses overlap, and are only analogues of those on a surface. The reaction was listed by rule, so the same pair may react faster in another way, and its molecules may never have been made. Each is taken as a monomer, though some, such as BH3 and many of Al's, dimerise. Formulas show which atoms are joined, and no multiple bonds.", "method": {"program": "PySCF 2.15.1, in Gaussian basis sets with density fitting. Elements beyond Kr have scalar-relativistic core potentials, and lighter ones no relativity.", "search": "The learned potential OrbMol-v2 searched each molecule's shapes, conformers and spins. It sought the path from random guesses with the bonds half made, and by drawing the free molecules together, and followed each saddle down on both sides. Isomers of one complex are taken to interconvert freely.", "structures": "The lowest few forms of each molecule and the lowest path's saddles were relaxed in ωB97X-D3(BJ), in def2-TZVP with def2-SVP on C and H. So were that path's intermediates, and the reactants' complex and the deepest one where the potential binds them by over 34 kJ/mol, in one whole spin. That functional also gave the harmonic vibrations (by finite differences), the dipoles, the Mayer bond orders and the Hirshfeld charges, whose free atoms are spherical, spin-restricted Hartree–Fock ones.", "energies": "Single points on those structures in def2-TZVPD, with no counterpoise correction. ωB97M-V is the main method, and each molecule has the spin that is lowest in it. Open shells are unrestricted, and so is a singlet saddle, pair's complex or molecule with a partly filled d shell, where ωB97X-D3(BJ) finds that lower. Those states were tested for stability only in that functional, from which the others start. The d⁰ molecules of Cr, Ru and Os were tested too, unless a doubt says otherwise, but are taken as open shells only where all four functionals prefer that by 8 kJ/mol or more, since exact exchange favours it. Other singlet molecules are restricted and untested. r²SCAN has no exact exchange, and usually puts barriers too low. Spin–orbit coupling is left out, but for the levels of free O, OH and halogen atoms, which are from separate first-order PBE0 runs in our DFT code.", "thermal_terms": "Ideal gases at 1 bar, of rigid rotors with unscaled harmonic vibrations, each in one conformer. The entropy of modes under about 100 cm⁻¹ is damped by Grimme's formula. All the methods share these terms.", "rates": "Transition-state theory from the free reactants over each saddle, with Eckart's tunnelling. That is in series with their meeting, as hard spheres 5 Å across, and with the products' parting, by detailed balance with such a meeting (or for a single product, with its falling apart at kT/h). They're forward rates, in the limit of high pressure, with any complex in a steady state. An error of 10 kJ/mol changes one eightfold at 300 °C. The shared entropies' error can be tenfold too, and isn't in the spread."}, "known_errors": ["Against measurements on small molecules, ωB97M-V missed three of our five marks. Its reaction enthalpies are off by 7 kJ/mol on average (8%) in 27 cases with no transition metal, which passed, and by 20 (24%) in 14 with one, which missed. Its 16 rates of abstraction are off threefold on average, which passed. Its 12 other rates are off twentyfold, and their changes between like cases by 106%, which missed. The worst are its only two of transition metals: Ti(NMe2)4 with NH3 is ten million times too slow, for no known reason, and Fe(CO)4 with H2, which changes spin, 20,000 times too fast. Its 20 activation energies are off by 7 kJ/mol (42%), which missed. In that order CCSD(T), which lacks that Ti case, is off by 6%, 16%, elevenfold, eightfold and 21%. Four more cases have no calculated rate. Nearly all the rates are of silanes and germanes, and none is of Mo, W, Ru, Rh or Ir, nor of an exchange between centres, a silylation, an addition to an oxo or a transfer of O.", "In 47 random cases with a rate, most of them small, a separate search from other random starts gave one over ten times higher in 1 (2%), by 300,000 times, and over ten times lower in 2.", "DFT refines only the potential's lowest saddle for a stage, unless that fails. "], "molecules": {"Nb((CH3)3CN)(N(CH3)2)3": {"spin": "singlet", "reacting_bonds": ["Nb–N 2.00 Å, order 0.85"], "charges_e": ["Nb +0.78"], "dipole_D": 0.88, "symmetry_number": 3}, "BH3": {"spin": "singlet", "reacting_bonds": ["B–H 1.20 Å, order 0.98"], "charges_e": ["B +0.18"], "dipole_D": 0.0, "symmetry_number": 6}, "NbH((CH3)3CN)(N(CH3)2)2": {"spin": "singlet", "reacting_bonds": ["Nb–H 1.81 Å, order 0.94"], "charges_e": ["Nb +0.69"], "dipole_D": 2.54, "symmetry_number": 1}, "BH2N(CH3)2": {"spin": "singlet", "reacting_bonds": ["B–N 1.39 Å, order 1.45"], "charges_e": ["B +0.10"], "dipole_D": 2.03, "symmetry_number": 2}}, "reaction_enthalpy_at_298_K_kJ_mol": {"ωB97M-V": -83.7, "PW6B95-D3(BJ)": -82.1, "PBE0-D3(BJ)": -82.7, "r²SCAN-D4": -79.3, "range": "4.4 kJ/mol, 5% of their mean size", "signs": "agree"}, "of_which_zero_point_kJ_mol": 9.0, "reaction_entropy_at_298_K_J_mol_K": 35.0, "ωB97M-V_reaction_free_energy_at_1_bar_kJ_mol": {"100 °C": -97.2, "200 °C": -101.3, "300 °C": -105.3, "400 °C": -109.4}, "paths": [{"whole_spin": "singlet", "tries": 272, "path": "The lowest that one search found. A lower one may exist.", "another_search": "Those tries were in two searches, and the other's path is 2.3 powers of ten slower at 300 °C in ωB97M-V.", "stages": [{"no_barrier": "On the potential the free reactants can fall together into an intermediate with both the old and the new bonds with no barrier. ωB97X-D3(BJ) single points at 19 places on that approach, from +5 to -192 kJ/mol over those molecules in their lowest spins, show none over 4 kJ/mol, though one between two of them wouldn't show, and that functional and basis tend to bind more than ωB97M-V does."}, {"imaginary_mode_cm-1": "112i", "enthalpy_over_the_free_reactants_at_298_K_kJ_mol": {"ωB97M-V": -89.6, "PW6B95-D3(BJ)": -96.6, "PBE0-D3(BJ)": -95.1, "r²SCAN-D4": -91.1, "range": "7.0 kJ/mol, 8% of their mean size", "signs": "agree"}, "of_which_zero_point_kJ_mol": 13.9, "entropy_at_298_K_J_mol_K": -158.5, "parting": ["Nb–N 3.20 Å, order 0.04", "B–H 1.96 Å, order 0.17"], "forming": ["Nb–H 1.81 Å, order 0.81", "B–N 1.41 Å, order 1.31"], "other_bonds_between_the_two": ["Nb–B 3.05 Å, order 0.16"], "charge_on_the_first_reactants_atoms_e": 0.24, "structure_Å": "Nb 0.00 0.00 0.00; C 1.71 3.41 -0.38; H 0.68 3.74 -0.24; H 2.10 3.08 0.60; H 2.32 4.26 -0.73; C 1.78 2.24 -1.38; C 1.20 2.68 -2.74; H 1.23 1.84 -3.45; H 1.78 3.52 -3.16; H 0.15 3.00 -2.62; C 3.24 1.80 -1.55; H 3.86 2.63 -1.92; H 3.32 0.96 -2.26; H 3.65 1.46 -0.58; N 1.00 1.14 -0.87; C 2.36 -0.56 2.00; H 2.81 0.29 1.48; H 2.30 -0.31 3.08; H 3.05 -1.43 1.90; N 1.06 -0.85 1.44; C 0.40 -1.97 2.08; H 0.97 -2.91 1.95; H 0.24 -1.80 3.16; H -0.59 -2.16 1.61; C -1.89 2.41 0.37; H -1.67 3.16 1.15; H -2.98 2.42 0.18; H -1.38 2.71 -0.56; N -1.45 1.09 0.77; C -2.15 0.62 1.96; H -1.98 1.30 2.82; H -3.24 0.57 1.78; H -1.82 -0.38 2.25; C 2.57 -2.22 -1.08; H 2.99 -1.23 -0.85; H 2.30 -2.71 -0.14; H 3.36 -2.82 -1.58; N 1.40 -2.12 -1.94; C 1.68 -1.51 -3.22; H 2.52 -2.01 -3.73; H 0.79 -1.58 -3.86; H 1.93 -0.44 -3.10; B 0.11 -2.59 -1.60; H -0.93 -0.98 -1.21; H -0.04 -3.10 -0.52; H -0.70 -2.74 -2.47"}], "lowest_complexes_found": [{"what": "an intermediate with both the old and the new bonds", "enthalpy_over_the_free_reactants_at_298_K_kJ_mol": {"ωB97M-V": -193.4, "PW6B95-D3(BJ)": -199.7, "PBE0-D3(BJ)": -204.5, "r²SCAN-D4": -198.0, "range": "11.1 kJ/mol, 6% of their mean size", "signs": "agree"}, "entropy_at_298_K_J_mol_K": -162.0, "parting": ["Nb–N 2.24 Å, order 0.32", "B–H 1.26 Å, order 0.77"], "forming": ["Nb–H 2.15 Å, order 0.19", "B–N 1.55 Å, order 0.87"], "other_bonds_between_the_two": ["Nb–B 2.43 Å, order 0.28", "Nb–H 2.38 Å, order 0.13"], "charge_on_the_first_reactants_atoms_e": 0.26}, {"what": "the reactants' complex", "enthalpy_over_the_free_reactants_at_298_K_kJ_mol": {"ωB97M-V": -159.9, "PW6B95-D3(BJ)": -165.4, "PBE0-D3(BJ)": -173.3, "r²SCAN-D4": -171.6, "range": "13.4 kJ/mol, 8% of their mean size", "signs": "agree"}, "entropy_at_298_K_J_mol_K": -162.3, "parting": ["Nb–N 1.97 Å, order 1.03", "B–H 1.26 Å, order 0.71"], "forming": ["Nb–H 2.12 Å, order 0.28", "B–N 3.39 Å, order 0.00"], "other_bonds_between_the_two": ["Nb–B 2.54 Å, order 0.18", "N–B 1.56 Å, order 0.65"], "charge_on_the_first_reactants_atoms_e": 0.35}]}], "rates": {"caution": "Some of these results are doubtful; see the notes after them.", "°C": [100, 200, 300, 400], "log10_rate_constant_cm3_per_molecule_and_s": {"ωB97M-V": [-9.2, -9.2, -9.1, -9.1], "PW6B95-D3(BJ)": [-9.2, -9.2, -9.1, -9.1], "PBE0-D3(BJ)": [-9.2, -9.2, -9.1, -9.1], "r²SCAN-D4": [-9.2, -9.2, -9.1, -9.1], "range": [0.0, 0.0, 0.0, 0.0]}, "ωB97M-V_log10_chance_per_collision": [0.0, 0.0, 0.0, 0.0], "ωB97M-V_limited_at_300_°C_by": "the reactants' meeting, so this is only a ceiling, and the need to line up can make the real rate far lower", "ωB97M-V_tunnelling_factor_at_the_highest_saddle": [1.0, 1.0, 1.0, 1.0], "notes_on_the_results": {"caution": ["The other search's path has a saddle, whose enthalpy in ωB97M-V is -20 kJ/mol over the free reactants, and gives a log10 rate constant of -11.4 at 300 °C. The path here may go through as narrow a pass, whose entropy its ceiling leaves out, so the real rate may be as low as that."]}}, "doubts": ["Some of these results are doubtful; see the notes after them."], "notes_on_the_results": {"doubts": ["Its highest saddle lies below the free reactants in electronic energy, where transition-state theory overstates the rate.", "The other search's path has a saddle, whose enthalpy in ωB97M-V is -20 kJ/mol over the free reactants, and gives a log10 rate constant of -11.4 at 300 °C. The path here may go through as narrow a pass, whose entropy its ceiling leaves out, so the real rate may be as low as that."]}, "run_times": ["search over shapes, conformers and spins, with the learned potential OrbMol-v2, 2 runs (34 to 42 atoms): 148 to 233 s each on 16 vCPUs (AMD EPYC).", "ωB97X-D3(BJ) relaxations and vibrations, and single points in four functionals, in PySCF (42 atoms): 8,097 s on 32 vCPUs (AMD EPYC).", "search over shapes, conformers and spins, with the learned potential OrbMol-v2, 2 runs (4 to 12 atoms): 12 to 28 s each on 4 vCPUs (AMD EPYC).", "ωB97X-D3(BJ) relaxations and vibrations, and single points in four functionals, in PySCF, 2 runs (4 to 12 atoms): 14 to 255 s each on 4 vCPUs (AMD EPYC).", "ωB97X-D3(BJ) relaxations and vibrations, and single points in four functionals, in PySCF (34 atoms): 4,966 s on 16 vCPUs (AMD EPYC).", "search for a reaction's path, with the learned potential OrbMol-v2 (46 atoms): 4,575 s on 16 vCPUs (AMD EPYC).", "ωB97X-D3(BJ) saddle search and vibrations, and single points in four functionals, in PySCF, 3 runs (46 atoms): 8,204 to 24,848 s each on 32 vCPUs (AMD EPYC).", "ωB97X-D3(BJ) relaxation of a complex, its vibrations, and single points in four functionals, in PySCF, 4 runs (46 atoms): 7,995 to 10,837 s each on 32 vCPUs (AMD EPYC, Intel Xeon).", "search for a reaction's path, with the learned potential OrbMol-v2 (46 atoms): 1,000 s on 32 vCPUs (Intel Xeon).", "ωB97X-D3(BJ) single points along a path, in PySCF (46 atoms): 1,159 s on 32 vCPUs (AMD EPYC)."]}